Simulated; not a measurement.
{"material": "P6₃/mmc Ti₂AlN(0001) on P6₃mc CdS(10-10)", "family": "metals on semiconductors and insulators", "design": {"substrate": "CdS", "film": "Ti2AlN", "fit": 1}, "method": "One abrupt interface between two stoichiometric slabs in vacuum, at 0 K, with the film strained to the substrate. Indices are on the axes of each space group's standard setting. Each crystal was relaxed beforehand in r²SCAN+rVV10 in VASP. The learned potential PET-MAD ranked its faces and endings, and with D3 chose the arrangement, and but for magnetic metals and some other magnets set the film's thinning and inner displacements and each slab's far face, which DFT holds as they are. r²SCAN+rVV10 in our DFT code (PAW, 480 eV, dipole correction) relaxed up to 6 Å on each side of the interface, and the same atoms of each slab alone, for up to three pairs of endings. The values are those of the pair with the highest work of separation less the cost of its two cuts, which is the potential's less what the bare slabs gain in DFT. Band edges are those of the unstrained bulk crystals in HSE06, plus any spin–orbit shift from r²SCAN in VASP, lined up by the atoms' potentials in each slab's middle, and followed to the interface along any field there.", "check_against_measurements": {"summary": "The barriers were compared with published measurements on 249 pairs, whatever face was measured and with a pair's two barriers related by its measured gap, and were 0.45 eV off for electrons and 0.53 for holes (root mean square), with the largest misses on wide gaps. Their differences between two substrates under one metal beat predicting none, though for electrons only narrowly without the gaps of over 5 eV, but those between two metals on one substrate didn't: they were 0.44 eV off against 0.38, though 70% of those measured at 0.2 eV or more had the right sign. The works were compared with those of 62 pairs, mostly from liquid drops on ceramics or glass and then raised by 28% (the median by which the solid metals' calculated surface energies exceed their liquids' measured surface tensions), and were 0.76 J/m² too high on average, most of all on nitrides, SiC and diamond, and their differences were worse than predicting none (1.04 against 0.54 J/m²). The dipole is unchecked. Where two metals' barriers were calculated to differ by 0.65 eV or more, the measured difference was typically a third of that, so a ranking of metals is the calculation's, and may not hold in real contacts. The 25 electron barriers that were calculated at 0.6 eV or less, with 1.5 eV or more for holes, were 0.5 eV too low on average. About a fifth of the library was added after this comparison: most of its magnets, ordered alloys and semimetals, every crystal of over 24 atoms, and those with Pr, Nd or a noble gas. Eleven electron barriers with those metals, seven of them Cr's, were then 0.77 eV off, or 0.43 without Cr on BN, which was 2.2 eV too low. Three more were stopped unfinished.", "properties": {"electron barrier": {"bar": "missed, with an error in a change of substrate of 0.63 eV, against a bar of 0.40 and 1.31 for predicting no change", "least_change_taken_as_resolved": "0.65 eV"}, "hole barrier": {"bar": "missed, with an error in a change of substrate of 0.80 eV, against a bar of 0.40 and 1.71 for predicting no change", "least_change_taken_as_resolved": "0.8 eV"}}, "failed": {"a barrier's change between two metals on one substrate": "an error of 0.44 eV, against a bar of 0.40 and 0.38 for predicting no change", "work of separation": "an error in a change of 1.04 J/m², against a bar of 0.45 and 0.54 for predicting no change"}}, "known_limit": "Against measurements of liquid metals on crystals with a gap, this method's works of separation did worse than predicting no change. They are those of ideal, clean faces, and can be many times the measured ones, above all on diamond, SiC and nitrides.", "warnings": ["Nothing tests how far the two crystals would react in time, or whether this interface could be grown. Other faces, endings or oxygen contents can give very different values."], "caution": "Some of these results are doubtful; see the notes after them.", "substrate": {"formula": "CdS", "space_group": "P6_3mc", "lattice_lengths_A": [4.149, 4.149, 6.761], "face": "(10-10)", "cells_in_the_ending": 1, "outer_planes_before_relaxing": "CdS, CdS at 1.2 Å", "on_the_relaxed_bare_face": "each element's outermost atom lies at a depth of 0.0 Å for S and 0.8 Å for Cd", "hse06_gap_eV": 2.19, "r2scan_rvv10_gap_without_spin_orbit_coupling_eV": 1.59, "spin_orbit_coupling_included": true, "bare_ionisation_energy_eV": 6.74, "bare_electron_affinity_eV": 4.54}, "film": {"formula": "Ti2AlN", "space_group": "P6_3/mmc", "lattice_lengths_A": [2.975, 2.975, 13.605], "face": "(0001)", "cells_in_the_ending": 1, "outer_planes_before_relaxing": "Ti, N at 1.2 Å, Ti at 2.3 Å", "on_the_relaxed_bare_face": "each element's outermost atom lies at a depth of 0.0 Å for Ti, 1.1 Å for N and 4.5 Å for Al", "note": "The lattice lengths are the unstrained crystal's, and the bare levels the strained film's.", "bare_work_function_eV": 4.88}, "fit": "11 cells of Ti₂AlN(0001) on 3 of CdS(10-10), with [5-4-10] along [1-21-3], in 84.2 Å² and 160 atoms; the film is strained by +4.1% and −4.1% in the plane and +0.2% along its normal", "values": {"electron_barrier_eV": 0.22, "hole_barrier_eV": 1.97, "work_of_separation_J_per_m2": 2.57, "shortest_distance_across_A": 2.42, "interface_dipole_eV": 0.11}, "standard_errors": {"electron_barrier_eV": 0.2, "hole_barrier_eV": 0.2, "interface_dipole_eV": 0.2}, "definitions": {"electron_barrier_eV": "The substrate's conduction edge less the Fermi level.", "hole_barrier_eV": "The Fermi level less the substrate's valence edge.", "work_of_separation_J_per_m2": "The energy to part the interface into two relaxed slabs, with the film still strained.", "shortest_distance_across_A": "The shortest distance between an atom of the substrate and one of the film.", "interface_dipole_eV": "How far joining raises the film's levels against the substrate's, from where a common vacuum level puts them.", "standard_errors": "Rough allowances for tied endings, a field in a slab, charge in r²SCAN's bands or a semimetal's gap on the k-mesh. They aren't statistical, and leave out the method's own error."}, "search": ["the learned potential PET-MAD, with D3's dispersion, relaxed 32 placings of 2 pairs of endings, and has a work of separation of 2.85 J/m² for this one", "CdS ends, before relaxing and in one cell of its face, in CdS, CdS at 1.2 Å", "Ti₂AlN ends, before relaxing and in one cell of its face, in Ti, N at 1.2 Å, Ti at 2.3 Å"], "other_endings": [], "bonding": "shortest distance across 2.42 Å (Ti–S, the film's atom first); contacts within 1.17 times their covalent radii and 0.7 Å of both atoms' shortest: Ti–S 11.9 per nm² at 2.42–3.06 Å, Ti–Cd 14.3 per nm² at 2.77–3.22 Å", "structure": {"cell_A": [[4.149, 6.761, 0.0], [-8.298, 6.761, 0.0], [0.0, 0.0, 46.08]], "symbols": "Cd S Cd S Cd S Cd S Cd S Cd S Cd S Cd S Cd S Cd S Cd S Cd S Cd S Cd S Cd S Cd S Cd S Cd S Cd S Cd S Cd S Cd S Cd S Cd S Cd S Cd S Cd S Cd S Cd S Cd S Cd S Cd S Cd S Cd S Cd S Cd S Al Ti N Ti Al Ti N Ti Al Ti N Ti Al Ti N Ti Al Ti N Ti Al Ti N Ti Al Ti N Ti Al Ti N Ti Al Ti N Ti Al Ti N Ti Al Ti N Ti Al Ti N Ti Al Ti N Ti Al Ti N Ti Al Ti N Ti Al Ti N Ti Al Ti N Ti Al Ti N Ti Al Ti N Ti Al Ti N Ti Al Ti N Ti Al Ti N Ti", "substrate_atoms": 72, "positions_from_the_learned_potential_A": [[-2.07, 6.3, 7.34], [-2.07, 10.78, 6.58], [-4.15, 10.13, 7.82], [-4.15, 7.54, 7.97], [0.0, 6.71, 10.39], [-4.15, 4.18, 10.29], [-2.07, 10.14, 11.52], [-2.07, 7.6, 11.52], [-2.07, 6.76, 13.91], [-2.07, 10.98, 13.91], [-4.15, 10.14, 15.11], [-4.15, 7.6, 15.11], [-0.0, 6.76, 17.5], [-4.15, 4.22, 17.5], [-2.07, 10.14, 18.7], [-2.07, 7.6, 18.7], [-2.07, 6.76, 21.1], [-2.07, 10.98, 21.1], [-4.16, 10.07, 22.12], [-4.14, 7.54, 22.42], [-0.1, 6.81, 24.59], [-4.13, 4.09, 24.6], [-2.14, 10.35, 25.93], [-2.09, 7.08, 26.36], [-6.22, 6.3, 7.34], [2.07, 4.02, 6.58], [0.0, 3.36, 7.82], [0.0, 0.77, 7.97], [-4.15, 6.71, 10.39], [-4.15, 10.94, 10.29], [2.07, 3.38, 11.52], [-6.22, 7.6, 11.52], [-6.22, 6.76, 13.91], [2.07, 4.22, 13.91], [0.0, 3.38, 15.11], [0.0, 0.84, 15.11], [-4.15, 6.76, 17.5], [-4.15, 10.98, 17.5], [2.07, 3.38, 18.7], [-6.22, 7.6, 18.7], [-6.22, 6.76, 21.1], [2.07, 4.22, 21.1], [0.01, 3.12, 22.1], [0.01, 0.68, 22.49], [-4.26, 6.59, 24.7], [-4.07, 10.99, 24.43], [2.1, 4.2, 25.85], [-5.72, 8.1, 26.38], [2.08, 6.3, 7.34], [-2.07, 4.02, 6.58], [0.0, 10.13, 7.82], [0.0, 7.54, 7.97], [-4.15, 13.47, 10.39], [0.0, 4.18, 10.29], [-2.07, 3.38, 11.52], [2.07, 7.6, 11.52], [2.07, 6.76, 13.91], [-2.07, 4.22, 13.91], [-4.15, 3.38, 15.11], [0.0, 7.6, 15.11], [-0.0, 0.0, 17.5], [-0.0, 4.22, 17.5], [-2.07, 3.38, 18.7], [2.07, 7.6, 18.7], [2.07, 6.76, 21.1], [-2.07, 4.22, 21.1], [-4.15, 3.39, 22.17], [-0.02, 7.63, 22.29], [-3.9, 13.15, 25.77], [0.05, 4.31, 24.41], [-1.92, 3.86, 25.9], [1.66, 7.64, 26.37], [-0.2, 2.61, 39.5], [-1.87, 2.4, 37.26], [-0.88, 0.96, 36.1], [-0.26, 2.6, 34.93], [-1.92, 2.39, 32.72], [-0.25, 2.59, 30.49], [-0.88, 0.95, 29.33], [-1.89, 2.38, 28.23], [-0.57, 5.69, 39.5], [-2.25, 5.47, 37.26], [-1.26, 4.04, 36.1], [-0.64, 5.67, 34.93], [-2.3, 5.46, 32.72], [-0.62, 5.67, 30.5], [-1.26, 4.03, 29.4], [-2.24, 5.48, 28.25], [1.69, 7.53, 39.5], [0.01, 7.31, 37.26], [1.01, 5.88, 36.1], [1.63, 7.52, 34.93], [-0.04, 7.31, 32.72], [1.62, 7.5, 30.48], [0.99, 5.88, 29.3], [-0.05, 7.31, 28.12], [-3.21, 6.92, 39.5], [-4.89, 6.7, 37.26], [-3.9, 5.26, 36.1], [-3.28, 6.9, 34.93], [-4.94, 6.69, 32.72], [-3.28, 6.9, 30.52], [-3.89, 5.26, 29.39], [-4.88, 6.7, 28.21], [-0.95, 8.76, 39.5], [-2.63, 8.54, 37.26], [-1.63, 7.11, 36.1], [-1.01, 8.74, 34.93], [-2.68, 8.53, 32.72], [-1.0, 8.75, 30.51], [-1.63, 7.12, 29.4], [-2.59, 8.57, 28.22], [-2.84, 3.84, 39.5], [-0.36, 10.39, 37.26], [0.63, 8.95, 36.1], [-2.9, 3.83, 34.93], [-0.41, 10.38, 32.72], [-2.9, 3.82, 30.52], [0.62, 8.94, 29.34], [-0.37, 10.42, 28.21], [-5.85, 8.15, 39.5], [-7.53, 7.93, 37.26], [-6.54, 6.49, 36.1], [-5.92, 8.13, 34.93], [-7.58, 7.92, 32.72], [-5.93, 8.13, 30.5], [-6.52, 6.5, 29.34], [-7.5, 7.9, 28.16], [-3.59, 9.99, 39.5], [-5.27, 9.77, 37.26], [-4.27, 8.34, 36.1], [-3.65, 9.97, 34.93], [-5.32, 9.76, 32.72], [-3.67, 9.97, 30.51], [-4.26, 8.32, 29.36], [-5.26, 9.74, 28.2], [-5.48, 5.07, 39.5], [-3.0, 11.61, 37.26], [-2.01, 10.18, 36.1], [-5.54, 5.06, 34.93], [-3.05, 11.61, 32.72], [-5.54, 5.07, 30.51], [-1.99, 10.18, 29.41], [-3.01, 11.6, 28.27], [2.07, 4.46, 39.5], [0.39, 4.24, 37.26], [1.39, 2.81, 36.1], [2.0, 4.44, 34.93], [0.34, 4.23, 32.72], [2.0, 4.45, 30.48], [1.39, 2.81, 29.32], [0.34, 4.22, 28.2], [-3.97, 13.06, 39.5], [2.65, 6.08, 37.26], [-4.65, 11.41, 36.1], [-4.03, 13.05, 34.93], [2.6, 6.08, 32.72], [-4.04, 13.06, 30.49], [-4.66, 11.42, 29.35], [2.63, 6.1, 28.13]], "relaxed_positions_A": [[-2.07, 6.3, 7.34], [-2.07, 10.78, 6.58], [-4.15, 10.13, 7.82], [-4.15, 7.54, 7.97], [0.0, 6.71, 10.39], [-4.15, 4.18, 10.29], [-2.07, 10.14, 11.52], [-2.07, 7.6, 11.52], [-2.07, 6.76, 13.91], [-2.07, 10.98, 13.91], [-4.15, 10.14, 15.11], [-4.15, 7.6, 15.11], [0.0, 6.76, 17.5], [-4.15, 4.22, 17.5], [-2.07, 10.14, 18.7], [-2.07, 7.6, 18.7], [-2.07, 6.76, 21.1], [-2.07, 10.98, 21.1], [-4.16, 10.07, 22.16], [-4.15, 7.53, 22.41], [-0.12, 6.86, 24.68], [-4.08, 4.04, 24.57], [-2.07, 10.34, 25.93], [-2.35, 7.03, 26.42], [-6.22, 6.3, 7.34], [2.07, 4.02, 6.58], [0.0, 3.36, 7.82], [0.0, 0.77, 7.97], [-4.15, 6.71, 10.39], [-4.15, 10.94, 10.29], [2.07, 3.38, 11.52], [-6.22, 7.6, 11.52], [-6.22, 6.76, 13.91], [2.07, 4.22, 13.91], [0.0, 3.38, 15.11], [0.0, 0.84, 15.11], [-4.15, 6.76, 17.5], [-4.15, 10.98, 17.5], [2.07, 3.38, 18.7], [-6.22, 7.6, 18.7], [-6.22, 6.76, 21.1], [2.07, 4.22, 21.1], [0.01, 3.16, 22.13], [0.0, 0.7, 22.46], [-4.37, 6.54, 24.73], [-4.01, 11.06, 24.44], [2.14, 4.22, 25.86], [-5.78, 8.17, 26.4], [2.08, 6.3, 7.34], [-2.07, 4.02, 6.58], [0.0, 10.13, 7.82], [0.0, 7.54, 7.97], [-4.15, 13.47, 10.39], [0.0, 4.18, 10.29], [-2.07, 3.38, 11.52], [2.07, 7.6, 11.52], [2.07, 6.76, 13.91], [-2.07, 4.22, 13.91], [-4.15, 3.38, 15.11], [0.0, 7.6, 15.11], [0.0, 0.0, 17.5], [0.0, 4.22, 17.5], [-2.07, 3.38, 18.7], [2.07, 7.6, 18.7], [2.07, 6.76, 21.1], [-2.07, 4.22, 21.1], [-4.15, 3.36, 22.17], [-0.03, 7.61, 22.31], [-3.87, 13.18, 25.81], [0.09, 4.37, 24.4], [-1.86, 3.84, 25.93], [1.66, 7.62, 26.42], [-0.22, 2.61, 39.57], [-1.9, 2.39, 37.33], [-0.9, 0.95, 36.17], [-0.28, 2.59, 35.0], [-1.95, 2.38, 32.79], [-0.23, 2.58, 30.56], [-0.86, 0.95, 29.38], [-1.84, 2.37, 28.28], [-0.6, 5.68, 39.57], [-2.27, 5.46, 37.33], [-1.28, 4.03, 36.17], [-0.66, 5.66, 35.0], [-2.32, 5.45, 32.79], [-0.61, 5.68, 30.58], [-1.23, 4.02, 29.44], [-2.19, 5.46, 28.29], [1.67, 7.52, 39.57], [-0.01, 7.3, 37.33], [0.98, 5.87, 36.17], [1.6, 7.51, 35.0], [-0.06, 7.3, 32.79], [1.64, 7.51, 30.55], [1.01, 5.87, 29.35], [-0.01, 7.29, 28.21], [-3.24, 6.91, 39.57], [-4.91, 6.69, 37.33], [-3.92, 5.26, 36.17], [-3.3, 6.89, 35.0], [-4.96, 6.68, 32.79], [-3.27, 6.9, 30.55], [-3.86, 5.25, 29.38], [-4.84, 6.7, 28.17], [-0.97, 8.75, 39.57], [-2.65, 8.53, 37.33], [-1.66, 7.1, 36.17], [-1.04, 8.74, 35.0], [-2.7, 8.53, 32.79], [-0.99, 8.74, 30.58], [-1.62, 7.12, 29.43], [-2.55, 8.58, 28.26], [-2.86, 3.83, 39.57], [-0.39, 10.38, 37.33], [0.61, 8.94, 36.17], [-2.92, 3.82, 35.0], [-0.44, 10.37, 32.79], [-2.89, 3.83, 30.56], [0.64, 8.94, 29.37], [-0.35, 10.4, 28.24], [-5.88, 8.14, 39.57], [-7.55, 7.92, 37.33], [-6.56, 6.49, 36.17], [-5.94, 8.12, 35.0], [-7.6, 7.91, 32.79], [-5.9, 8.13, 30.54], [-6.5, 6.5, 29.36], [-7.47, 7.92, 28.21], [-3.61, 9.98, 39.57], [-5.29, 9.76, 37.33], [-4.3, 8.33, 36.17], [-3.68, 9.97, 35.0], [-5.34, 9.76, 32.79], [-3.64, 9.98, 30.56], [-4.24, 8.32, 29.37], [-5.23, 9.76, 28.25], [-5.5, 5.06, 39.57], [-3.03, 11.61, 37.33], [-2.03, 10.17, 36.17], [-5.56, 5.05, 35.0], [-3.08, 11.6, 32.79], [-5.51, 5.08, 30.55], [-1.96, 10.2, 29.44], [-2.96, 11.59, 28.3], [2.04, 4.45, 39.57], [0.37, 4.23, 37.33], [1.36, 2.8, 36.17], [1.98, 4.43, 35.0], [0.32, 4.22, 32.79], [2.03, 4.45, 30.53], [1.41, 2.81, 29.37], [0.35, 4.21, 28.24], [-3.99, 13.05, 39.57], [2.63, 6.07, 37.33], [-4.67, 11.4, 36.17], [-4.06, 13.04, 35.0], [2.58, 6.07, 32.79], [-4.02, 13.05, 30.54], [-4.63, 11.42, 29.38], [2.67, 6.1, 28.19]], "largest_force_eV_per_A": 0.064}, "notes_on_the_results": {"warnings": ["The Fermi level has reached r²SCAN's own conduction band, whose carriers hold it back, so the barriers are less sure. The edges are read just behind the relaxed atoms.", "The joined cell has rearranged, moving an atom of Cd in CdS by 1.2 Å, and another search could end elsewhere."]}, "run_times": ["structure search with the learned potential PET-MAD and D3 (160 atoms): 184 s on 16 vCPUs (Intel Xeon).", "r²SCAN+rVV10 potentials and edges of a bulk crystal in our DFT code (4 atoms): 5 s on 16 vCPUs (Intel Xeon).", "HSE06 band edges of a bulk crystal in our DFT code (4 atoms): 23 s on 16 vCPUs (Intel Xeon).", "r²SCAN+rVV10 relaxation of a slab in our DFT code, 3 runs (72 to 160 atoms): 43 to 653 s each on 16 vCPUs (Intel Xeon).", "r²SCAN+rVV10 single point of a slab in our DFT code, 3 runs (72 to 160 atoms): 114 to 454 s each on 16 vCPUs (Intel Xeon)."]}